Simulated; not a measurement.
{"reaction": "Ru(C2H5)Cp(CO)2 + cyclo[CH2SiH2CH2SiH2] → Ru(CH2SiH2CH2SiH2CH2CH3)Cp(CO)2", "site": "cyclo[CH2SiH2CH2SiH2] stands for a carbosilane ring of two Si. The surface is a low-k SiOCH.", "what": "Exchange, which opens the ring. It breaks Ru–C and Si–C, and makes Ru–C and Si–C.", "abbreviations": {"Cp": "cyclopentadienyl, C5H5"}, "about": "In area-selective deposition, unwanted growth often starts at a few sites or flaws of the surface that should stay bare. This is one first reaction at such a site, of a precursor, a fragment of one, an inhibitor, a co-reactant or a by-product. The second reactant is a small molecule that stands for one site of a surface, and its other groups only cap the bonds that would go on into the solid. It's free in the gas, so it lacks the solid's stiffness, crowding and neighbouring sites, and a cap that bends round and binds can set a value or a trend. Each molecule is taken as a monomer, though some dimerise, as many of Al's do. The entropies and rates are those of two free molecules, so they don't give a chance of sticking to a surface. The reaction was listed by rule, so the same pair may react faster in another way, and its molecules may never have been made. A complex may be held by a cap, and needn't be the lowest. Formulas show which atoms were joined at the start, and no multiple bonds.", "method": {"program": "PySCF 2.15.1, in Gaussian basis sets with density fitting. Elements beyond Kr have scalar-relativistic core potentials, and lighter ones no relativity.", "search": "The learned potential OrbMol-v2 searched each molecule's shapes, conformers and spins. It sought the path from random guesses with the bonds half made, and by drawing the free molecules together, and followed each saddle down on both sides. Isomers of one complex are taken to interconvert freely.", "structures": "The lowest few forms of each molecule and the lowest path's saddles were relaxed in ωB97X-D3(BJ), in def2-TZVP with def2-SVP on C and H. So were that path's intermediates, and the reactants' complex and the deepest one where the potential binds them by over 34 kJ/mol, in one whole spin. That functional also gave the harmonic vibrations (by finite differences), the dipoles, the Mayer bond orders and the Hirshfeld charges, whose free atoms are spherical, spin-restricted Hartree–Fock ones.", "energies": "Single points on those structures in def2-TZVPD, with no counterpoise correction. ωB97M-V is the main method, and each molecule has the spin that is lowest in it. Open shells are unrestricted, and so is a singlet saddle, pair's complex or molecule with a partly filled d shell, where ωB97X-D3(BJ) finds that lower. Those states were tested for stability only in that functional, from which the others start. The d⁰ molecules of Cr, Ru and Os were tested too, unless a doubt says otherwise, but are taken as open shells only where all four functionals prefer that by 8 kJ/mol or more, since exact exchange favours it. Other singlet molecules are restricted and untested. r²SCAN has no exact exchange, and usually puts barriers too low. Spin–orbit coupling is left out, but for the levels of free O, OH and halogen atoms, which are from separate first-order PBE0 runs in our DFT code.", "thermal_terms": "Ideal gases at 1 bar, of rigid rotors with unscaled harmonic vibrations, each in one conformer. The entropy of modes under about 100 cm⁻¹ is damped by Grimme's formula. All the methods share these terms.", "rates": "Transition-state theory from the free reactants over each saddle, with Eckart's tunnelling. That is in series with their meeting, as hard spheres 5 Å across, and with the products' parting, by detailed balance with such a meeting (or for a single product, with its falling apart at kT/h). They're forward rates, in the limit of high pressure, with any complex in a steady state. An error of 10 kJ/mol changes one eightfold at 300 °C. The shared entropies' error can be tenfold too, and isn't in the spread."}, "known_errors": ["Against measurements on small molecules, ωB97M-V missed three of our five marks. Its reaction enthalpies are off by 7 kJ/mol on average (8%) in 27 cases with no transition metal, which passed, and by 20 (24%) in 14 with one, which missed. Its 16 rates of abstraction are off threefold on average, which passed. Its 12 other rates are off twentyfold, and their changes between like cases by 106%, which missed. The worst are its only two of transition metals: Ti(NMe2)4 with NH3 is ten million times too slow, for no known reason, and Fe(CO)4 with H2, which changes spin, 20,000 times too fast. Its 20 activation energies are off by 7 kJ/mol (42%), which missed. In that order CCSD(T), which lacks that Ti case, is off by 6%, 16%, elevenfold, eightfold and 21%. Four more cases have no calculated rate. Nearly all the rates are of silanes and germanes, and none is of Mo, W, Ru, Rh or Ir, nor of an exchange between centres, a silylation, an addition to an oxo or a transfer of O.", "In 47 random cases with a rate, most of them small, a separate search from other random starts gave one over ten times higher in 1 (2%), by 300,000 times, and over ten times lower in 2.", "DFT refines only the potential's lowest saddle for a stage, unless that fails. ", "No site's model was checked against a measurement on a surface. So a small difference between two sites may be chance."], "molecules": {"Ru(C2H5)Cp(CO)2": {"spin": "singlet", "reacting_bonds": ["Ru–C 2.13 Å, order 0.91"], "charges_e": ["Ru +0.33"], "dipole_D": 2.94, "symmetry_number": 1}, "cyclo[CH2SiH2CH2SiH2]": {"spin": "singlet", "reacting_bonds": ["Si–C 1.89 Å, order 1.03"], "charges_e": ["Si +0.34"], "dipole_D": 0.4, "symmetry_number": 2}, "Ru(CH2SiH2CH2SiH2CH2CH3)Cp(CO)2": {"spin": "singlet", "reacting_bonds": ["Ru–C 2.14 Å, order 0.86", "Si–C 1.87 Å, order 1.06"], "charges_e": ["Ru +0.34", "Si +0.32"], "dipole_D": 3.85, "symmetry_number": 1}}, "the_parted_bond_in_the_product": "Ru–C 5.91 Å, order 0.00", "reaction_enthalpy_at_298_K_kJ_mol": {"ωB97M-V": -88.9, "PW6B95-D3(BJ)": -83.5, "PBE0-D3(BJ)": -87.9, "r²SCAN-D4": -83.6, "range": "5.4 kJ/mol, 6% of their mean size", "signs": "agree"}, "of_which_zero_point_kJ_mol": 7.0, "reaction_entropy_at_298_K_J_mol_K": -171.9, "ωB97M-V_reaction_free_energy_at_1_bar_kJ_mol": {"100 °C": -23.7, "200 °C": -5.0, "300 °C": 13.8, "400 °C": 32.7}, "paths": [{"whole_spin": "singlet", "tries": 208, "path": "The lowest found. A lower one may exist.", "stages": [{"saddle_between": "the reactants' complex and an intermediate that of the reacting bonds has only the old Ru–C and the new Ru–C, by descents in DFT", "imaginary_mode_cm-1": "104i", "enthalpy_over_the_free_reactants_at_298_K_kJ_mol": {"ωB97M-V": 223.4, "PW6B95-D3(BJ)": 215.5, "PBE0-D3(BJ)": 213.1, "r²SCAN-D4": 208.1, "range": "15.3 kJ/mol, 7% of their mean size", "signs": "agree"}, "of_which_zero_point_kJ_mol": 0.7, "entropy_at_298_K_J_mol_K": -184.9, "parting": ["Ru–C 2.15 Å, order 0.86", "Si–C 2.03 Å, order 0.76"], "forming": ["Ru–C 2.34 Å, order 0.39", "Si–C 3.20 Å, order 0.02"], "other_bonds_between_the_two": ["Ru–Si 2.72 Å, order 0.30"], "charge_on_the_first_reactants_atoms_e": -0.03, "structure_Å": "Ru 0.00 0.00 0.00; C 1.41 -1.08 -1.22; H 1.78 -0.47 -2.06; H 2.31 -1.26 -0.60; C 0.93 -2.42 -1.78; H 0.51 -3.08 -1.00; H 0.15 -2.30 -2.55; H 1.75 -2.98 -2.26; C 1.03 0.65 2.74; H 1.31 1.69 2.93; C 0.17 -0.10 3.50; H -0.38 0.23 4.38; C 0.04 -1.40 2.86; H -0.59 -2.22 3.23; C 0.87 -1.46 1.77; H 1.09 -2.35 1.17; C 1.46 -0.13 1.56; H 2.47 -0.02 1.18; C -1.31 0.99 1.09; O -2.10 1.61 1.62; C 0.79 1.52 -0.58; O 1.34 2.47 -0.90; C -1.84 -0.97 -1.08; H -2.66 -0.56 -0.47; H -1.35 -1.79 -0.52; Si -2.62 -1.83 -2.60; H -4.10 -1.70 -2.53; H -2.26 -3.27 -2.65; C -1.81 -0.72 -3.84; H -0.98 -1.20 -4.39; H -2.46 -0.20 -4.56; Si -1.17 0.38 -2.43; H 0.11 0.95 -2.89; H -2.14 1.48 -2.20"}, {"saddle_between": "an intermediate that of the reacting bonds has only the old Ru–C and the new Ru–C and the product, by descents in DFT", "imaginary_mode_cm-1": "107i", "enthalpy_over_the_free_reactants_at_298_K_kJ_mol": {"ωB97M-V": 179.0, "PW6B95-D3(BJ)": 180.4, "PBE0-D3(BJ)": 174.1, "r²SCAN-D4": 172.2, "range": "8.2 kJ/mol, 5% of their mean size", "signs": "agree"}, "of_which_zero_point_kJ_mol": 3.8, "entropy_at_298_K_J_mol_K": -194.8, "parting": ["Ru–C 2.62 Å, order 0.14", "Si–C 3.54 Å, order 0.00"], "forming": ["Ru–C 2.16 Å, order 0.76", "Si–C 1.95 Å, order 0.93"], "charge_on_the_first_reactants_atoms_e": 0.18, "structure_Å": "Ru 0.00 0.00 0.00; C 2.56 0.27 -0.51; H 2.66 0.90 -1.41; H 3.60 0.05 -0.20; C 1.98 -1.11 -0.90; H 0.89 -1.20 -1.19; H 2.43 -1.42 -1.85; H 2.20 -1.87 -0.15; C -3.55 -0.68 -1.56; H -4.25 -0.41 -2.36; C -2.25 -1.04 -1.72; H -1.72 -1.13 -2.67; C -1.63 -1.29 -0.38; H -1.16 -2.28 -0.31; C -2.78 -1.13 0.56; H -2.71 -1.29 1.63; C -3.88 -0.74 -0.13; H -4.86 -0.51 0.29; C -0.39 1.13 -1.53; O -0.62 1.85 -2.38; C -1.05 1.03 1.09; O -1.65 1.69 1.81; C 2.20 1.00 2.62; H 3.13 1.26 3.14; H 1.37 1.50 3.15; Si 1.92 -0.85 2.63; H 3.11 -1.46 1.96; H 1.94 -1.35 4.04; C 0.36 -1.25 1.72; H -0.48 -1.20 2.44; H 0.39 -2.30 1.39; Si 2.25 1.62 0.87; H 3.49 2.40 0.61; H 1.14 2.54 0.56"}], "lowest_complexes_found": [{"what": "an intermediate that of the reacting bonds has only the old Ru–C and the new Ru–C", "enthalpy_over_the_free_reactants_at_298_K_kJ_mol": {"ωB97M-V": 167.4, "PW6B95-D3(BJ)": 172.1, "PBE0-D3(BJ)": 158.1, "r²SCAN-D4": 159.0, "range": "14.0 kJ/mol, 9% of their mean size", "signs": "agree"}, "entropy_at_298_K_J_mol_K": -194.5, "parting": ["Ru–C 2.13 Å, order 0.71", "Si–C 3.23 Å, order 0.00"], "forming": ["Ru–C 2.16 Å, order 0.87", "Si–C 2.47 Å, order 0.31"], "other_bonds_between_the_two": ["Ru–Si 2.45 Å, order 0.65"], "charge_on_the_first_reactants_atoms_e": 0.27}]}], "rates": {"°C": [100, 200, 300, 400], "log10_rate_constant_cm3_per_molecule_and_s": {"ωB97M-V": [-47.4, -40.7, -36.3, -33.2], "PW6B95-D3(BJ)": [-46.3, -39.8, -35.6, -32.6], "PBE0-D3(BJ)": [-46.0, -39.6, -35.4, -32.4], "r²SCAN-D4": [-45.3, -39.0, -34.9, -32.0], "range": [2.1, 1.7, 1.4, 1.2]}, "ωB97M-V_log10_chance_per_collision": [-37.9, -31.2, -26.8, -23.7], "ωB97M-V_limited_at_300_°C_by": "a saddle", "ωB97M-V_tunnelling_factor_at_the_highest_saddle": [1.0, 1.0, 1.0, 1.0]}, "doubts": ["Some of these results are doubtful; see the notes after them."], "notes_on_the_results": {"doubts": ["On the potential the singlet saddle's descent towards the products stops in a strained form, about 263 kJ/mol over them. The way between the two wasn't sought, so the barrier may be higher."]}, "run_times": ["search over shapes, conformers and spins, with the learned potential OrbMol-v2, 2 runs (12 to 22 atoms): 24 to 219 s each on 4 vCPUs (AMD EPYC).", "ωB97X-D3(BJ) relaxations and vibrations, and single points in four functionals, in PySCF (22 atoms): 4,046 s on 8 vCPUs (AMD EPYC).", "ωB97X-D3(BJ) relaxations and vibrations, and single points in four functionals, in PySCF (12 atoms): 348 s on 4 vCPUs (AMD EPYC).", "search over shapes, conformers and spins, with the learned potential OrbMol-v2 (34 atoms): 248 s on 16 vCPUs (Intel Xeon).", "ωB97X-D3(BJ) relaxations and vibrations, and single points in four functionals, in PySCF (34 atoms): 15,626 s on 16 vCPUs (Intel Xeon).", "search for a reaction's path, with the learned potential OrbMol-v2, 2 runs (34 atoms): 1,882 to 2,800 s each on 16 vCPUs (AMD EPYC, Intel Xeon).", "ωB97X-D3(BJ) saddle search and vibrations, and single points in four functionals, in PySCF, 2 runs (34 atoms): 11,465 to 13,583 s each on 16 vCPUs (AMD EPYC).", "ωB97X-D3(BJ) relaxation of a complex, its vibrations, and single points in four functionals, in PySCF (34 atoms): 7,586 s on 16 vCPUs (AMD EPYC)."]}